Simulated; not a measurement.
{"formula": "NbPdPt2", "space_group": "Pmmn", "property": "orbital make-up of the electronic states", "method": {"name": "r²SCAN, with Löwdin's projections of the states", "program": "our DFT code", "known_error": "In our tests on 61 crystals, our DFT code and VASP agreed within 0.05 eV on a centre and 1 point on a share nine times in ten, but another choice of orbitals often changes a share by 10 to 60% of itself, and typically moves a centre by 0.1 eV, or by 0.3 for an early metal's d and 0.7 for a metal's p."}, "notes": ["Our DFT code projects the states on free atoms' orbitals, made orthogonal by Löwdin's method, and our own script averages over energy, so counts and shares are approximate.", "A shell's centre is the mean energy of the middle 80% of its filled states, over all its element's atoms, and its marks are the means around their 10% and 90% points. Its count includes its share of the bonds, so a formally empty shell has one too.", "Energies are from the Fermi level, and states are counted down to −12 eV, or −17 for Nb 4d. A shell may have gaps between its marks, so its centre is a mean and needn't be a level. Weight in a distant band can pull a mark far out, and the centre too.", "Densities of states are of both spins, and are converged to about 5%, except beside narrow peaks and in dips. Those at the Fermi level are averaged over about 0.1 eV, so beside a steep edge they take in its tail.", "The rest of the states lies in shells that aren't named, such as most elements' outer s, or in no orbital, as between the atoms. Most metals' empty p shells aren't projected on, so their neighbours' counts and shares take in part of that weight.", "These states are calculated without spin–orbit coupling, which would split Pt 5d."], "values": {"filled_shells": {"Nb 4d": {"electrons_per_atom": 4.1, "centre_eV": -3.33, "lower_mark_eV": -6.2, "upper_mark_eV": -0.7}, "Pd 4d": {"electrons_per_atom": 9.2, "centre_eV": -3.45, "lower_mark_eV": -5.8, "upper_mark_eV": -1.2}, "Pt 5d": {"electrons_per_atom": 8.9, "centre_eV": -3.82, "lower_mark_eV": -5.9, "upper_mark_eV": -1.4}}, "states_at_the_fermi_level_per_eV_per_atom": 0.45, "mean_states_per_eV_per_atom_in_ranges_from_the_fermi_level": {"−1.5 to 0 eV": 0.76, "−0.3 to 0 eV": 0.5, "0 to 0.3 eV": 0.42, "0 to 1.5 eV": 0.57}, "shares_at_the_fermi_level_percent": {"Nb 4d": 36, "Pt 5d": 27, "Pd 4d": 16, "the rest": 21}, "states_at_the_fermi_level_per_eV_per_atom_of_its_element": {"Nb 4d": 0.64, "Pd 4d": 0.29, "Pt 5d": 0.25}}, "structure": {"origin_choice": 2, "cell": {"a": 4.575, "b": 5.555, "c": 4.877}, "sites": [["Nb", "2a", 0.25, 0.25, 0.1623], ["Pd", "2b", 0.25, 0.75, 0.167], ["Pt", "4e", 0.25, 0.0005, 0.6719]], "relaxed_in": "r²SCAN", "starting_structure": "a guess, made by putting other elements into another crystal's structure, and relaxing or resizing it with learned potentials"}, "ground_state": {"method": "r²SCAN", "program": "our DFT code", "energy_above_hull_meV_per_atom": 0, "magnetic_order": "none"}, "notes_on_the_results": {"notes": ["Within 1.5 eV of the Fermi level the density of states, per eV and atom and averaged over about 0.1 eV, is highest (1.22) at −1.00 eV. Within 1.5 eV of the Fermi level it is lowest (0.41) at +0.15 eV."]}, "run_times": {"this_property": ["Our DFT code, r²SCAN single point with density of states (8 atoms, 392 k-points, 2,352-point k-mesh for the density of states): 29 s on 16 vCPUs (AMD EPYC)."]}}